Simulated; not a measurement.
{"series": "Local modes of v_Zr–H_i in Hf₀.₅Zr₀.₅O₂ in hafnia's polar orthorhombic form, with Hf and Zr in alternate (001) planes, by charge", "what_changes": "the charge", "about": "These values are gathered from the members' own records, and the series may have further members that aren't given here. A pair of members is compared in the methods that have both. The methods disagree on it if two put it in opposite orders, each by more than any stated margin, and it's otherwise too close to tell if one is within that margin. Signs are counted likewise. A percentage is null where the mean size is within the margin. Agreement between methods doesn't show that they're right.", "quantities": [{"quantity": "the harmonic wavenumber of the highest local vibrational mode of the defect's light atoms and their neighbours, in cm⁻¹", "methods_and_checks": ["Plane-wave PAW DFT in VASP, by finite displacements, in cells of 64 to 224 sites. Each method relaxes the defect itself, on one fixed lattice. A mode counts as local only outside the host's phonon bands, so a defect with none may still vibrate faster than one whose mode lies in a gap between them. Another method's value is for the mode that is highest in r²SCAN, though it may not be that method's own highest. It's r²SCAN's value times their ratio, which may be from a smaller cell or fewer k-points. A small v is a vacancy. For modes of H, r²SCAN passed a check against 43 measured lines, mostly stretches, in Si, Ge, III–V and II–VI compounds and oxides. Taking the anharmonic fundamental where one is given, it was 3.3% off on average and 12% at worst, and its changes between defects in one host were 15% off, with the right sign in all 61 that were over 3%. Ten of those stretches have only a harmonic value, which was 5% too high on average. With the same anharmonic shifts, HSE06 was about 4% off (mostly too high), PBEsol 6% (mostly too low) and RPBE 3%."], "members": [{"member": "-3", "note": "In r²SCAN it lies 374% above the host's phonon bands. The light atom with the largest share is H (94%), which is nearest to O at 0.97 Å.", "r²SCAN": 3713.0, "HSE06": 3787.0, "PBEsol": 3588.0, "RPBE": 3663.0}, {"member": "-1", "note": "In r²SCAN it lies 350% above the host's phonon bands. The light atom with the largest share is H (94%), which is nearest to O at 0.98 Å.", "r²SCAN": 3529.0, "HSE06": 3622.0, "PBEsol": 3311.0, "RPBE": 3418.0}], "agreement": {"margin": 10.0, "all methods": {"on_each_member's_sign": {"agree": 2, "disagree": 0}, "on_each_pair's_order": {"agree": 1, "disagree": 0}}, "HSE06 against r²SCAN": {"on_each_member's_sign": {"agree": 2, "disagree": 0}, "on_each_pair's_order": {"agree": 1, "disagree": 0}, "mean_difference": 83.5, "mean_absolute_difference_as_percent_of_the_mean_size": 2.3, "mean_absolute_difference_in_changes_between_members_as_percent_of_their_mean_size": 10.3}, "PBEsol against r²SCAN": {"on_each_member's_sign": {"agree": 2, "disagree": 0}, "on_each_pair's_order": {"agree": 1, "disagree": 0}, "mean_difference": -172.0, "mean_absolute_difference_as_percent_of_the_mean_size": 4.7, "mean_absolute_difference_in_changes_between_members_as_percent_of_their_mean_size": 50.5}, "RPBE against r²SCAN": {"on_each_member's_sign": {"agree": 2, "disagree": 0}, "on_each_pair's_order": {"agree": 1, "disagree": 0}, "mean_difference": -80.5, "mean_absolute_difference_as_percent_of_the_mean_size": 2.2, "mean_absolute_difference_in_changes_between_members_as_percent_of_their_mean_size": 33.2}}}]}